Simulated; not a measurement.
{"series": "Pairs of Sc on a site of Hf with a defect on a site of Hf in polar orthorhombic HfO2, at the charge -1", "what_changes": "the partner", "about": "These values are gathered from the members' own records, and the series may have further members that aren't given here. A pair of members is compared in the methods that have both. The methods disagree on it if two put it in opposite orders, each by more than any stated margin, and it's otherwise too close to tell if one is within that margin. Signs are counted likewise. A percentage is null where the mean size is within the margin. Agreement between methods doesn't show that they're right.", "quantities": [{"quantity": "the relaxation volume with the Fermi level tied to the valence band's edge, in Å³", "methods_and_checks": ["Plane-wave PAW DFT, from supercells' stresses, with each method on its own lattice. Against measurements, and as a share of their mean size, HSE06 missed the volumes of 12 dopants in Si, Ge, GaAs and diamond by 20% on average, the pressure shifts of 16 levels in Si, Ge, GaAs and InP by 19%, and the traceless dipoles of 6 defects in Si and diamond by 26%, with every clear sign right. Most of those levels' shifts are largely the band's own. No other host was checked, and so no oxide or nitride."], "members": [{"member": "Mg on a site of Hf", "HSE06": 2.3, "DD-r²SCAN": 2.4, "r²SCAN": 2.4}, {"member": "Si on a site of Hf", "HSE06": -1.5, "DD-r²SCAN": -1.8, "r²SCAN": -1.8}, {"member": "Sr on a site of Hf", "HSE06": 14.1, "DD-r²SCAN": 13.7, "r²SCAN": 14.0}, {"member": "Ta on a site of Hf", "HSE06": -0.4, "DD-r²SCAN": -0.1, "r²SCAN": -0.1}], "agreement": {"margin": 0.7, "all methods": {"on_each_member's_sign": {"agree": 3, "disagree": 0, "too_close_to_tell": 1}, "on_each_pair's_order": {"agree": 6, "disagree": 0}}, "DD-r²SCAN against HSE06": {"on_each_member's_sign": {"agree": 3, "disagree": 0, "too_close_to_tell": 1}, "on_each_pair's_order": {"agree": 6, "disagree": 0}, "mean_difference": -0.075, "mean_absolute_difference_as_percent_of_the_mean_size": 6.0, "mean_absolute_difference_in_changes_between_members_as_percent_of_their_mean_size": 5.1}, "r²SCAN against HSE06": {"on_each_member's_sign": {"agree": 3, "disagree": 0, "too_close_to_tell": 1}, "on_each_pair's_order": {"agree": 6, "disagree": 0}, "mean_difference": 0.0, "mean_absolute_difference_as_percent_of_the_mean_size": 4.4, "mean_absolute_difference_in_changes_between_members_as_percent_of_their_mean_size": 4.0}}}]}